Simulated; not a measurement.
{"material": "amorphous Si₇₀Sc₂₂Al₈ oxide", "family": "silicate, aluminate and oxynitride glasses", "design": {"Al": 8, "Mg": 0, "Sr": 0, "La": 0, "Y": 0, "Sc": 22, "Ta": 0, "Ti": 0, "nitrogen": 0}, "nominal_atomic_percent": {"Si": 24.56, "Sc": 7.72, "Al": 2.81, "O": 64.91}, "method": "One small cell of this glass, which a learned potential quenched from the melt. r²SCAN in the DFT code relaxed the atoms without spin, in a cell whose volume the potential had set, and HSE06 was run on the result. A gap lies between a cell's highest filled and lowest empty levels at Γ, so tail and defect states count. The formation energy is from the elements' crystals and O₂ and N₂ molecules, with no correction. The quench is many orders of magnitude faster than any real melt's, and the glass has no hydrogen or pores, so a deposited film may be denser or lighter. This composition may crystallise or unmix when it is really melted.", "check_against_measurements": "None of these values has been checked against measurements.", "atoms_in_the_cell": {"Al": 2, "O": 50, "Sc": 6, "Si": 19}, "shows_crystalline_order": false, "formation_energy_ev_per_atom": -3.059, "r2scan_gap_ev": 5.034, "hse06_gap_ev": 6.309, "relaxation": {"converged": true, "steps": 8, "energy_change_ev": -0.108, "largest_force_left_ev_per_angstrom": 0.049}, "structure_from_the_learned_potential": {"cubic_cell_side_angstrom": 10.331, "positions_angstrom": {"Al": [[1.166, 10.044, 7.093], [5.521, 8.107, 1.625]], "O": [[3.461, 1.218, 0.383], [4.807, 2.911, 9.193], [3.351, 4.492, 0.3], [9.658, 0.507, 3.75], [8.331, 0.555, 9.161], [1.907, 6.489, 1.332], [9.306, 1.164, 1.283], [9.216, 7.846, 5.643], [4.517, 9.565, 1.75], [2.288, 3.285, 8.492], [5.854, 8.176, 3.409], [3.796, 5.291, 8.142], [1.633, 3.882, 6.086], [8.577, 4.157, 5.843], [5.318, 1.06, 4.734], [7.648, 3.927, 8.306], [6.135, 3.121, 6.281], [7.376, 9.538, 7.137], [2.641, 0.496, 2.891], [2.739, 8.312, 3.611], [5.987, 1.804, 0.934], [0.044, 5.748, 4.281], [8.332, 7.457, 8.171], [4.256, 3.447, 4.475], [2.433, 6.709, 5.527], [6.864, 8.401, 0.617], [10.277, 8.086, 9.86], [7.655, 3.839, 0.656], [1.927, 9.13, 8.378], [6.72, 7.382, 5.912], [3.711, 2.155, 6.58], [9.632, 2.846, 9.593], [1.577, 9.296, 5.563], [1.241, 1.411, 6.861], [5.72, 4.022, 2.345], [9.175, 5.554, 9.785], [4.213, 8.871, 5.645], [0.052, 7.993, 3.276], [10.189, 2.984, 3.181], [0.503, 0.429, 9.689], [7.672, 2.304, 2.871], [1.995, 9.315, 0.815], [4.615, 6.757, 1.046], [7.951, 6.687, 3.663], [0.459, 6.344, 7.886], [3.431, 5.249, 2.83], [8.279, 1.788, 6.824], [9.793, 9.867, 7.194], [5.448, 0.287, 9.202], [5.543, 5.721, 4.331]], "Sc": [[6.844, 9.305, 9.329], [4.533, 9.835, 3.912], [0.969, 9.791, 3.594], [1.69, 6.576, 3.269], [2.099, 5.611, 7.164], [10.251, 3.858, 4.916]], "Si": [[3.123, 0.016, 1.408], [2.814, 8.241, 5.274], [3.346, 5.807, 1.218], [9.56, 1.307, 10.056], [6.498, 7.0, 4.345], [4.933, 1.538, 10.048], [7.984, 8.033, 6.675], [9.417, 7.078, 4.212], [3.638, 4.027, 9.113], [6.771, 2.982, 1.703], [8.533, 4.076, 9.653], [9.22, 1.748, 2.816], [7.635, 3.301, 6.803], [1.116, 9.233, 9.764], [2.237, 2.625, 6.984], [9.704, 6.841, 8.943], [4.913, 2.386, 5.517], [4.778, 4.586, 3.504], [8.509, 0.38, 7.487]]}}, "structure_relaxed_by_dft": {"cubic_cell_side_angstrom": 10.331, "positions_angstrom": {"Al": [[1.193, 10.048, 7.11], [5.508, 8.14, 1.608]], "O": [[3.431, 1.22, 0.408], [4.796, 2.88, 9.18], [3.398, 4.5, 0.283], [9.605, 0.449, 3.733], [8.322, 0.556, 9.139], [1.917, 6.464, 1.311], [9.253, 1.185, 1.282], [9.254, 7.814, 5.626], [4.486, 9.581, 1.769], [2.299, 3.367, 8.458], [5.877, 8.213, 3.393], [3.859, 5.31, 8.128], [1.617, 3.868, 6.067], [8.563, 4.147, 5.857], [5.297, 1.127, 4.681], [7.637, 3.892, 8.329], [6.125, 3.11, 6.317], [7.408, 9.526, 7.113], [2.574, 0.476, 2.898], [2.75, 8.288, 3.614], [5.971, 1.796, 0.939], [0.061, 5.747, 4.244], [8.37, 7.417, 8.136], [4.247, 3.531, 4.546], [2.457, 6.711, 5.561], [6.831, 8.444, 0.576], [10.278, 8.074, 9.842], [7.661, 3.807, 0.677], [1.944, 9.141, 8.399], [6.753, 7.402, 5.887], [3.696, 2.135, 6.58], [9.639, 2.847, 9.592], [1.596, 9.305, 5.567], [1.23, 1.422, 6.915], [5.706, 4.003, 2.365], [9.175, 5.541, 9.783], [4.202, 8.926, 5.64], [0.069, 7.983, 3.255], [10.151, 2.925, 3.241], [0.483, 0.424, 9.697], [7.634, 2.283, 2.907], [1.978, 9.31, 0.813], [4.621, 6.774, 1.055], [7.968, 6.708, 3.642], [0.525, 6.314, 7.924], [3.437, 5.251, 2.819], [8.3, 1.772, 6.799], [9.819, 9.851, 7.204], [5.388, 0.261, 9.229], [5.559, 5.767, 4.3]], "Sc": [[6.807, 9.324, 9.299], [4.557, 9.858, 3.916], [0.942, 9.781, 3.63], [1.71, 6.591, 3.23], [2.149, 5.576, 7.163], [10.226, 3.88, 4.914]], "Si": [[3.088, 0.012, 1.427], [2.83, 8.239, 5.267], [3.371, 5.803, 1.211], [9.538, 1.305, 10.058], [6.523, 7.036, 4.322], [4.898, 1.529, 10.072], [8.031, 8.024, 6.66], [9.439, 7.072, 4.188], [3.675, 4.043, 9.093], [6.756, 2.964, 1.725], [8.528, 4.061, 9.672], [9.172, 1.716, 2.836], [7.635, 3.281, 6.822], [1.106, 9.233, 9.765], [2.221, 2.639, 6.989], [9.732, 6.816, 8.932], [4.899, 2.414, 5.532], [4.775, 4.612, 3.515], [8.532, 0.366, 7.473]]}}, "run_times": ["a learned potential's quench at 7 K/ps in LAMMPS, 4 melts to a run, 4 runs (399 atoms): 3,560 to 4,091 s each on 4 vCPUs (AMD EPYC).", "a learned potential's quench of 6 small cells in LAMMPS (80 atoms): 179 s on 4 vCPUs (AMD EPYC).", "r²SCAN relaxation, 6 runs (77 to 82 atoms): 65 to 81 s each on 16 vCPUs (Intel Xeon).", "r²SCAN single point, 6 runs (77 to 82 atoms): 7 to 13 s each on 16 vCPUs (Intel Xeon).", "HSE06 single point, 6 runs (77 to 82 atoms): 14 to 32 s each on 16 vCPUs (Intel Xeon)."]}